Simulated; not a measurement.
{"property": "the segregation of a surface solute to a step, and its effect on the step's energy", "crystal": "fcc Cu", "terrace": "(111)", "step": "the B step (close-packed, with a triangular microfacet)", "guest": "Mg", "series": ["Solutes at the B step (close-packed, with a triangular microfacet) on Cu(111), by the guest", "Mg as a solute at steps, by the surface and its step"], "method": "Plane-wave PAW DFT in VASP 6.6.1, in r²SCAN+rVV10, PBEsol and RPBE, with the datasets Mg and Cu (made for PBE), a cutoff of 400 eV and 0.3 eV of first-order Methfessel–Paxton smearing, from which the energies are extrapolated to none. In rVV10, b is 11.95. PBEsol relaxed the atoms, keeping their symmetry, until no force passed 0.019 eV/Å, with rough real-space projectors and 8 k-points in the whole zone. Each method's energy is a single point on that structure, stretched to the method's own bulk lattice, on 18 k-points in PBEsol and as dense a mesh in the others. The runs have no spin. There is no spin–orbit, zero-point or thermal term. No reconstruction was tried, though some real faces and edges have one. The slab is a (332) vicinal face of 81 atoms, about 5 layers thick with its lowest 39 atoms held, whose terraces are 11.7 Å wide. It has one guest in each 7.6 Å along the steps. All sites share that cell and k-mesh, and the single points have a dipole correction.", "definitions": "The guest took the place of one Cu atom in the top layer: in the terrace's middle, in the step's edge, or in its foot, which is the lower terrace's first bare row. It was also added against the step, where the next row would begin, and in each sort of hollow in the terrace's middle. Those slabs have one more Cu atom, which is counted at the bulk metal's energy, as if it came from a kink. Deeper sites, kinks and pairs of guests weren't tried, and any of them may lie lower. The binding is the lowest energy in the terrace's middle less the lowest at the step, so a positive one means that the guest gathers at steps. The ratio of occupancies is the Boltzmann factor of that alone, for dilute guests in equilibrium. The change in the step's energy is for moving one guest from the terraces to each 7.6 Å of step. Distances are PBEsol's, with the edge and the terrace's plane taken at the unrelaxed sites, and neighbours' coordinates are along the step, across it towards the lower terrace, and up from the terrace. A change in the work function is from the clean slab's, is converged only to about 0.04 eV, and is left out where a run's density hadn't settled enough for that.", "known_errors": "This method missed our check against 30 observations of whether a guest gathers at steps, which asked it to beat always guessing steps. The sign of r²SCAN+rVV10's binding was right in 27 of the 29 that it was run on, and PBEsol's and RPBE's in 28 of 30, exactly as many as by that guess. Every wrong sign was that of a binding within about 0.06 eV of zero, and r²SCAN+rVV10's for Fe in Pt compared unlike magnetic states. The test is weak: only two of the observed guests stay on terraces, several were seen as rows and not as single atoms, and it doesn't test the binding's size. Those counts are for our usual k-mesh. On a denser one, r²SCAN+rVV10's binding of S on Cu(100) goes from just under zero to 0.02 eV, which makes that sign wrong too. The cell's size is the largest numerical error that we found. In PBEsol tests of guests on Cu, Mo and Ru, terraces about 1.5 times as wide moved the binding by 0.01 to 0.12 eV, which is 5 to 40% of those over 0.1 eV. From five to seven layers, that of Cu in Mo ranged from 0.30 to 0.35 eV. From five to eight, that of In in Cu fell from 0.13 to 0.09 eV, though on a denser k-mesh only from 0.11 to 0.10. Denser meshes moved four guests' bindings by at most 0.02 eV (17%), but that of S on a thinner slab of Cu(100) from 0.03 to 0.06 eV. For 40 guests on Cu and Ag that we chose for their sensitivity to the mesh, one 1.4 times as dense each way as our usual one moved the bindings by a median of 0.03 eV and by at most 0.05 eV, and those over 0.1 eV by 4 to 30%. On Al, a mesh 1.7 times as dense each way as our usual one moved them by up to 0.05 eV, which took that of Ag from 0.25 to 0.20 eV (20%). Relaxing in each method moved those of In and O on Cu, which have no spin, by under 0.01 eV (5%). In r²SCAN+rVV10 it lowered that of Mo in Cu, whose moment differs between methods, by 0.03 eV (19%). Randomly moved starts found no lower site in four cases.", "energies_relative_to_that_in_the_terrace_eV": {"in the foot": {"r²SCAN+rVV10": 0.51, "PBEsol": 0.47, "RPBE": 0.26}, "added against the step": {"r²SCAN+rVV10": -0.09, "PBEsol": -0.08, "RPBE": 0.07}, "added on the terrace": {"r²SCAN+rVV10": 0.38, "PBEsol": 0.42, "RPBE": 0.49}}, "lowest_at_the_step": {"r²SCAN+rVV10": "in the edge", "PBEsol": "in the edge", "RPBE": "in the edge"}, "check_of_the_k_mesh": "On the relaxations' mesh, which is about 1.5 times as coarse each way, PBEsol's binding changes by -57 meV (25%), and its energies relative to the terrace by up to 61 meV.", "log10_of_the_ratio_of_the_best_step_site's_occupancy_to_the_best_terrace_site's": {"25 °C": {"r²SCAN+rVV10": 4.0, "PBEsol": 3.9, "RPBE": 1.9}, "200 °C": {"r²SCAN+rVV10": 2.5, "PBEsol": 2.4, "RPBE": 1.2}, "400 °C": {"r²SCAN+rVV10": 1.8, "PBEsol": 1.7, "RPBE": 0.8}}, "change_in_the_step's_energy_at_this_coverage_meV_per_ang": {"r²SCAN+rVV10": -32, "PBEsol": -30, "RPBE": -14}, "clean_step_energy_from_thicker_slabs_meV_per_ang": {"r²SCAN+rVV10": 125, "PBEsol": 119, "RPBE": 84}, "sites": [{"site": 1, "place": "in the terrace", "nearest_atoms": "6 Cu of the terrace at 2.61 to 2.62 Å and 3 Cu beneath the surface at 2.94 Å", "above_the_terrace's_plane_ang": 0.5, "energy_relative_to_that_in_the_terrace_eV": {"r²SCAN+rVV10": 0.0, "PBEsol": 0.0, "RPBE": 0.0}, "neighbours_from_the_guest_ang": ["Cu 2.55 0.00 -0.55", "Cu -2.55 0.00 -0.55", "Cu 1.29 -2.22 -0.52", "Cu -1.29 -2.22 -0.52", "Cu 1.28 2.21 -0.57", "Cu -1.28 2.21 -0.57", "Cu 1.25 0.70 -2.56", "Cu -1.25 0.70 -2.56", "Cu 0.00 -1.48 -2.55"]}, {"site": 2, "place": "in the edge", "nearest_atoms": "2 Cu of the edge at 2.61 Å, 2 Cu of the foot at 2.65 Å, 2 Cu of the terrace at 2.73 Å and 1 Cu beneath the surface at 2.77 Å", "beyond_the_edge_ang": 0.18, "above_the_edge_ang": 0.18, "change_in_the_work_function_eV": {"PBEsol": -0.27}, "neighbours_from_the_guest_ang": ["Cu 2.57 -0.29 -0.33", "Cu -2.57 -0.29 -0.33", "Cu -1.27 0.61 -2.24", "Cu 1.27 0.61 -2.24", "Cu -1.27 -2.40 -0.25", "Cu 1.27 -2.40 -0.25", "Cu 0.00 -1.60 -2.27"]}, {"site": 3, "place": "in the foot", "nearest_atoms": "2 Cu of the edge at 2.54 Å, 2 Cu of the terrace at 2.55 Å, 2 Cu of the foot at 2.56 Å and 5 Cu beneath the surface at 2.63 to 2.74 Å", "beyond_the_edge_ang": 0.86, "above_the_edge_ang": -1.91, "energy_relative_to_that_in_the_terrace_eV": {"r²SCAN+rVV10": 0.51, "PBEsol": 0.47, "RPBE": 0.26}, "change_in_the_work_function_eV": {"PBEsol": 0.02}, "neighbours_from_the_guest_ang": ["Cu 1.31 -1.05 1.90", "Cu -1.31 -1.05 1.90", "Cu 1.30 2.18 -0.19", "Cu -1.30 2.18 -0.19", "Cu 2.55 -0.05 -0.10", "Cu -2.55 -0.05 -0.10", "Cu 1.28 0.60 -2.22", "Cu -1.28 0.60 -2.22", "Cu 1.28 -2.33 -0.19", "Cu -1.28 -2.33 -0.19", "Cu 0.00 -1.59 -2.23"]}, {"site": 4, "place": "added against the step", "nearest_atoms": "2 Cu of the terrace at 2.59 Å, 1 Cu of the foot at 2.62 Å and 2 Cu of the edge at 2.71 Å", "beyond_the_edge_ang": 2.3, "above_the_edge_ang": 0.04, "energy_relative_to_that_in_the_terrace_eV": {"r²SCAN+rVV10": -0.09, "PBEsol": -0.08, "RPBE": 0.07}, "neighbours_from_the_guest_ang": ["Cu -1.27 0.68 -2.15", "Cu 1.27 0.68 -2.15", "Cu 0.00 -1.53 -2.12", "Cu -1.25 -2.40 -0.13", "Cu 1.25 -2.40 -0.13"]}, {"site": 5, "place": "added on the terrace, in an hcp hollow", "nearest_atoms": "3 Cu of the terrace at 2.52 to 2.56 Å", "above_the_terrace's_plane_ang": 1.98, "energy_relative_to_that_in_the_terrace_eV": {"r²SCAN+rVV10": 0.38, "PBEsol": 0.42, "RPBE": 0.49}, "neighbours_from_the_guest_ang": ["Cu -1.29 -0.66 -2.06", "Cu 1.29 -0.66 -2.06", "Cu 0.00 1.53 -2.05"]}, {"site": 6, "place": "added on the terrace, in an fcc hollow", "nearest_atoms": "3 Cu of the terrace at 2.53 to 2.54 Å", "above_the_terrace's_plane_ang": 1.99, "energy_above_this_place's_lowest_in_the_relaxations_eV": {"PBEsol": 0.02}}], "clean_slab_in_PBEsol": {"work_function_eV": 4.74, "atom_of_the_terrace": {"neighbours_within_3.0_ang": 9, "filled_d_states'_centre_relative_to_the_Fermi_level_eV": -2.63}, "atom_of_the_foot": {"neighbours_within_3.0_ang": 11, "filled_d_states'_centre_relative_to_the_Fermi_level_eV": -2.85}, "atom_of_the_edge": {"neighbours_within_3.0_ang": 7, "filled_d_states'_centre_relative_to_the_Fermi_level_eV": -2.46}}, "bulk_lattices_ang": {"r²SCAN+rVV10": {"a": 3.571}, "PBEsol": {"a": 3.57}, "RPBE": {"a": 3.677}}, "run_times": ["r²SCAN+rVV10 fit of a bulk lattice, in VASP (1 atoms): 269 s on 16 vCPUs (AMD EPYC).", "PBEsol fit of a bulk lattice, in VASP (1 atoms): 50 s on 16 vCPUs (AMD EPYC).", "RPBE fit of a bulk lattice, in VASP (1 atoms): 55 s on 16 vCPUs (AMD EPYC).", "PBEsol relaxation of a slab, in VASP (27 atoms): 444 s on 16 vCPUs (AMD EPYC).", "PBEsol relaxation of a slab, in VASP, 6 runs (81 to 82 atoms): 923 to 1,090 s each on 32 vCPUs (AMD EPYC, Intel Xeon).", "PBEsol single point of a slab, in VASP, 7 runs (81 to 82 atoms): 619 to 3,317 s each on 32 vCPUs (AMD EPYC, Intel Xeon).", "r²SCAN+rVV10 single point of a slab, in VASP, 5 runs (81 to 82 atoms): 1,254 to 2,075 s each on 32 vCPUs (AMD EPYC, Intel Xeon).", "RPBE single point of a slab, in VASP, 5 runs (81 to 82 atoms): 864 to 1,127 s each on 32 vCPUs (AMD EPYC)."]}